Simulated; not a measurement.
{"reaction": "HF + cyclo[CH2SiH2CH2SiH2] → CH3SiH2CH2SiH2F", "site": "cyclo[CH2SiH2CH2SiH2] stands for a carbosilane ring of two Si. The surface is a low-k SiOCH.", "what": "Exchange, which opens the ring. It breaks H–F and Si–C, and makes H–C and Si–F.", "about": "In area-selective deposition, unwanted growth often starts at a few sites or flaws of the surface that should stay bare. This is one first reaction at such a site, of a precursor, a fragment of one, an inhibitor, a co-reactant or a by-product. The second reactant is a small molecule that stands for one site of a surface, and its other groups only cap the bonds that would go on into the solid. It's free in the gas, so it lacks the solid's stiffness, crowding and neighbouring sites, and a cap that bends round and binds can set a value or a trend. Each molecule is taken as a monomer, though some dimerise, as many of Al's do. The entropies and rates are those of two free molecules, so they don't give a chance of sticking to a surface. The reaction was listed by rule, so the same pair may react faster in another way, and its molecules may never have been made. A complex may be held by a cap, and needn't be the lowest. Formulas show which atoms were joined at the start, and no multiple bonds.", "method": {"program": "PySCF 2.15.1, in Gaussian basis sets with density fitting. Elements beyond Kr have scalar-relativistic core potentials, and lighter ones no relativity.", "search": "The learned potential OrbMol-v2 searched each molecule's shapes, conformers and spins. It sought the path from random guesses with the bonds half made, and by drawing the free molecules together, and followed each saddle down on both sides. Isomers of one complex are taken to interconvert freely.", "structures": "The lowest few forms of each molecule and the lowest path's saddles were relaxed in ωB97X-D3(BJ), in def2-TZVP with def2-SVP on C and H. So were that path's intermediates, and the reactants' complex and the deepest one where the potential binds them by over 34 kJ/mol, in one whole spin. That functional also gave the harmonic vibrations (by finite differences), the dipoles, the Mayer bond orders and the Hirshfeld charges, whose free atoms are spherical, spin-restricted Hartree–Fock ones.", "energies": "Single points on those structures in def2-TZVPD, with no counterpoise correction. ωB97M-V is the main method, and each molecule has the spin that is lowest in it. Open shells are unrestricted, and so is a singlet saddle, pair's complex or molecule with a partly filled d shell, where ωB97X-D3(BJ) finds that lower. Those states were tested for stability only in that functional, from which the others start. The d⁰ molecules of Cr, Ru and Os were tested too, unless a doubt says otherwise, but are taken as open shells only where all four functionals prefer that by 8 kJ/mol or more, since exact exchange favours it. Other singlet molecules are restricted and untested. r²SCAN has no exact exchange, and usually puts barriers too low. Spin–orbit coupling is left out, but for the levels of free O, OH and halogen atoms, which are from separate first-order PBE0 runs in our DFT code.", "CCSD(T)": "On restricted Hartree–Fock orbitals with a frozen core, in def2-TZVPP, plus MP2's change on going to def2-QZVPP. It isn't extrapolated to a complete basis. Transition metals' outer s and p shells, and the d shells of Ga to Br and In to I, are correlated in these valence bases with no counterpoise correction, which overbinds their saddles and complexes (by up to 26 kJ/mol, or 39%, in a few tests in MP2).", "thermal_terms": "Ideal gases at 1 bar, of rigid rotors with unscaled harmonic vibrations, each in one conformer. The entropy of modes under about 100 cm⁻¹ is damped by Grimme's formula. All the methods share these terms.", "rates": "Transition-state theory from the free reactants over each saddle, with Eckart's tunnelling. That is in series with their meeting, as hard spheres 5 Å across, and with the products' parting, by detailed balance with such a meeting (or for a single product, with its falling apart at kT/h). They're forward rates, in the limit of high pressure, with any complex in a steady state. An error of 10 kJ/mol changes one eightfold at 300 °C. The shared entropies' error can be tenfold too, and isn't in the spread."}, "known_errors": ["Against measurements on small molecules, ωB97M-V missed three of our five marks. Its reaction enthalpies are off by 7 kJ/mol on average (8%) in 27 cases with no transition metal, which passed, and by 20 (24%) in 14 with one, which missed. Its 16 rates of abstraction are off threefold on average, which passed. Its 12 other rates are off twentyfold, and their changes between like cases by 106%, which missed. The worst are its only two of transition metals: Ti(NMe2)4 with NH3 is ten million times too slow, for no known reason, and Fe(CO)4 with H2, which changes spin, 20,000 times too fast. Its 20 activation energies are off by 7 kJ/mol (42%), which missed. In that order CCSD(T), which lacks that Ti case, is off by 6%, 16%, elevenfold, eightfold and 21%. Four more cases have no calculated rate. Nearly all the rates are of silanes and germanes, and none is of Mo, W, Ru, Rh or Ir, nor of an exchange between centres, a silylation, an addition to an oxo or a transfer of O.", "In 47 random cases with a rate, most of them small, a separate search from other random starts gave one over ten times higher in 1 (2%), by 300,000 times, and over ten times lower in 2.", "DFT refines only the potential's lowest saddle for a stage, unless that fails. ", "No site's model was checked against a measurement on a surface. So a small difference between two sites may be chance."], "molecules": {"HF": {"spin": "singlet", "reacting_bonds": ["H–F 0.93 Å, order 0.97"], "dipole_D": 1.9, "symmetry_number": 1}, "cyclo[CH2SiH2CH2SiH2]": {"spin": "singlet", "reacting_bonds": ["Si–C 1.89 Å, order 1.03"], "charges_e": ["Si +0.34"], "dipole_D": 0.4, "symmetry_number": 2}, "CH3SiH2CH2SiH2F": {"spin": "singlet", "reacting_bonds": ["H–C 1.10 Å, order 0.93", "Si–F 1.61 Å, order 1.04"], "charges_e": ["Si +0.42"], "dipole_D": 1.37, "symmetry_number": 1}}, "the_parted_bond_in_the_product": "H–F 3.79 Å, order 0.00", "reaction_enthalpy_at_298_K_kJ_mol": {"ωB97M-V": -215.9, "PW6B95-D3(BJ)": -210.1, "PBE0-D3(BJ)": -206.8, "r²SCAN-D4": -220.1, "CCSD(T)": -215.5, "range": "13.3 kJ/mol, 6% of their mean size", "signs": "agree"}, "of_which_zero_point_kJ_mol": 12.3, "reaction_entropy_at_298_K_J_mol_K": -106.3, "ωB97M-V_reaction_free_energy_at_1_bar_kJ_mol": {"100 °C": -175.8, "200 °C": -164.3, "300 °C": -152.6, "400 °C": -140.9}, "paths": [{"whole_spin": "singlet", "tries": 192, "path": "The lowest found. A lower one may exist.", "stages": [{"saddle_between": "the reactants' complex and the product, by descents in DFT", "imaginary_mode_cm-1": "961i", "enthalpy_over_the_free_reactants_at_298_K_kJ_mol": {"ωB97M-V": 94.4, "PW6B95-D3(BJ)": 94.4, "PBE0-D3(BJ)": 89.2, "r²SCAN-D4": 79.4, "CCSD(T)": 108.3, "range": "28.9 kJ/mol, 31% of their mean size", "signs": "agree"}, "of_which_zero_point_kJ_mol": -0.5, "entropy_at_298_K_J_mol_K": -133.6, "parting": ["H–F 1.22 Å, order 0.38", "Si–C 2.13 Å, order 0.63"], "forming": ["H–C 1.33 Å, order 0.45", "Si–F 2.00 Å, order 0.47"], "other_bonds_between_the_two": ["H–Si 1.84 Å, order 0.15"], "charge_on_the_first_reactants_atoms_e": -0.12, "structure_Å": "F 0.00 0.00 0.00; H -1.18 -0.24 0.14; C -1.52 -2.34 2.65; H -1.06 -3.27 3.00; H -1.85 -1.75 3.52; Si -2.85 -2.40 1.37; H -2.65 -3.50 0.38; H -4.27 -2.37 1.79; C -2.32 -0.75 0.60; H -2.77 0.06 1.20; H -2.66 -0.65 -0.45; Si -0.45 -1.26 1.49; H 0.32 -2.27 0.73; H 0.22 -0.27 2.35"}]}], "rates": {"°C": [100, 200, 300, 400], "log10_rate_constant_cm3_per_molecule_and_s": {"ωB97M-V": [-26.3, -23.5, -21.5, -20.2], "PW6B95-D3(BJ)": [-26.3, -23.5, -21.5, -20.2], "PBE0-D3(BJ)": [-25.6, -22.9, -21.1, -19.8], "r²SCAN-D4": [-24.2, -21.8, -20.2, -19.0], "CCSD(T)": [-28.3, -25.0, -22.8, -21.3], "range": [4.1, 3.2, 2.6, 2.3]}, "ωB97M-V_log10_chance_per_collision": [-17.1, -14.2, -12.4, -11.0], "ωB97M-V_limited_at_300_°C_by": "a saddle", "ωB97M-V_tunnelling_factor_at_the_highest_saddle": [1.9, 1.5, 1.3, 1.2]}, "run_times": ["search over shapes, conformers and spins, with the learned potential OrbMol-v2, 3 runs (2 to 14 atoms): 12 to 43 s each on 4 vCPUs (AMD EPYC).", "ωB97X-D3(BJ) relaxations and vibrations, and single points in four functionals, in PySCF, 2 runs (2 to 12 atoms): 10 to 348 s each on 4 vCPUs (AMD EPYC).", "ωB97X-D3(BJ) relaxations and vibrations, and single points in four functionals, in PySCF (14 atoms): 346 s on 8 vCPUs (AMD EPYC).", "search for a reaction's path, with the learned potential OrbMol-v2, 2 runs (14 atoms): 243 to 488 s each on 16 vCPUs (AMD EPYC).", "ωB97X-D3(BJ) saddle search and vibrations, and single points in four functionals, in PySCF (14 atoms): 622 s on 8 vCPUs (AMD EPYC).", "CCSD(T) in a triple-zeta basis, and MP2 in that and a quadruple-zeta one, in PySCF, 2 runs (14 atoms): 639 to 745 s each on 16 vCPUs (AMD EPYC, Intel Xeon).", "CCSD(T) in a triple-zeta basis, and MP2 in that and a quadruple-zeta one, in PySCF (2 atoms): 4 s on 4 vCPUs (AMD EPYC).", "CCSD(T) in a triple-zeta basis, and MP2 in that and a quadruple-zeta one, in PySCF (12 atoms): 430 s on 8 vCPUs (Intel Xeon)."]}